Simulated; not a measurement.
{"material": "P-3m1 Ge₂As₂Te₅(0001) on I4/mmm Sr₄P₂O(001)", "family": "junctions of semiconductors and insulators", "design": {"substrate": "Sr4P2O", "film": "Ge2As2Te5", "fit": 1}, "method": "One abrupt interface between two stoichiometric slabs in vacuum, at 0 K, with the film strained to the substrate. Indices are on the axes of each space group's standard setting. Each crystal was relaxed beforehand in r²SCAN+rVV10 in VASP. The learned potential PET-MAD ranked its faces and endings, and with D3 chose the arrangement, and but for magnetic metals and some other magnets set the film's thinning and inner displacements and each slab's far face, which DFT holds as they are. r²SCAN+rVV10 in our DFT code (PAW, 480 eV, dipole correction) relaxed up to 6 Å on each side of the interface, and the same atoms of each slab alone, for up to three pairs of endings. The values are those of the pair with the highest work of separation less the cost of its two cuts, which is the potential's less what the bare slabs gain in DFT. Band edges are those of the unstrained bulk crystals in HSE06, plus any spin–orbit shift from r²SCAN in VASP, lined up by the atoms' potentials in each slab's middle, and followed to the interface along any field there.", "check_against_measurements": {"summary": "The valence offsets were compared with published measurements on 103 pairs, whatever face was measured, and the conduction offsets on 40, many of them derived from measured gaps. They were 0.91 and 0.93 eV off (root mean square). Half of the valence offsets were within 0.38 eV, but 19 missed by over 1 eV, and the worst by 3.9 eV. Sorted afterwards, those with a face that is said to be made neutral by a partly filled plane, or with a warning of a field, did no better than predicting no change, and those with a gap of over 6 eV were about 1.2 eV off. The work and the dipole are unchecked. About a fifth of the library was added after this comparison: most of its magnets, ordered alloys and semimetals, every crystal of over 24 atoms, and those with Pr, Nd or a noble gas.", "properties": {"valence offset": {"bar": "missed, with a mean error in a change of 0.92 eV, against a bar of 0.35 and 1.76 for predicting no change", "least_change_taken_as_resolved": "0.95 eV"}, "conduction offset": {"bar": "missed, with a mean error in a change of 0.70 eV, against a bar of 0.35 and 1.42 for predicting no change", "least_change_taken_as_resolved": "0.95 eV"}}}, "known_limit": "Our DFT code often warns that a k-mesh, which is shifted off Γ, lacks the crystal's symmetry. For 107 bulk crystals with that warning, the HSE06 gaps were within 0.1 eV of VASP's. Its effect on the slabs is untested.", "warnings": ["Spin–orbit coupling may close or invert Ge₂As₂Te₅'s gap, which these edges don't allow for, so they may be out by a few tenths of an eV.", "Nothing tests how far the two crystals would react in time, or whether this interface could be grown. Other faces, endings or oxygen contents can give very different values."], "caution": "Some of these results are doubtful; see the notes after them.", "substrate": {"formula": "Sr4P2O", "space_group": "I4/mmm", "lattice_lengths_A": [4.796, 4.796, 15.947], "face": "(001)", "cells_in_the_ending": 1, "outer_planes_before_relaxing": "Sr, P at 0.6 Å, Sr₂O at 2.8 Å", "on_the_relaxed_bare_face": "each element's outermost atom lies at a depth of 0.0 Å for Sr, 0.6 Å for P and 2.6 Å for O", "hse06_gap_eV": 1.91, "r2scan_rvv10_gap_without_spin_orbit_coupling_eV": 1.52, "spin_orbit_coupling_included": true, "bare_ionisation_energy_eV": 3.77, "bare_electron_affinity_eV": 1.86}, "film": {"formula": "Ge2As2Te5", "space_group": "P-3m1", "lattice_lengths_A": [4.111, 4.111, 16.885], "face": "(0001)", "cells_in_the_ending": 1, "outer_planes_before_relaxing": "Te, As at 1.5 Å", "on_the_relaxed_bare_face": "each element's outermost atom lies at a depth of 0.0 Å for Te, 1.6 Å for As and 5.2 Å for Ge", "note": "The lattice lengths are the unstrained crystal's, and the bare levels the strained film's.", "hse06_gap_eV": 0.45, "r2scan_rvv10_gap_without_spin_orbit_coupling_eV": 0.33, "spin_orbit_coupling_included": true, "bare_ionisation_energy_eV": 4.58, "bare_electron_affinity_eV": 4.13}, "fit": "5 cells of Ge₂As₂Te₅(0001) on 3 of Sr₄P₂O(001), with [1-100] along [1-10], in 69.0 Å² and 153 atoms; the film is strained by −1.0% and −4.8% in the plane and +3.2% along its normal", "values": {"valence_offset_eV": 0.3, "conduction_offset_eV": -1.15, "work_of_separation_J_per_m2": 0.55, "shortest_distance_across_A": 3.39, "interface_dipole_eV": 1.12, "alignment": "straddling (type I), with the lower conduction edge in Ge₂As₂Te₅ and the higher valence edge in Ge₂As₂Te₅"}, "standard_errors": {}, "definitions": {"valence_offset_eV": "The film's valence edge less the substrate's.", "conduction_offset_eV": "The film's conduction edge less the substrate's.", "work_of_separation_J_per_m2": "The energy to part the interface into two relaxed slabs, with the film still strained.", "shortest_distance_across_A": "The shortest distance between an atom of the substrate and one of the film.", "interface_dipole_eV": "How far joining raises the film's levels against the substrate's, from where a common vacuum level puts them."}, "search": ["the learned potential PET-MAD, with D3's dispersion, relaxed 32 placings, and has a work of separation of 0.75 J/m² for this one", "Sr₄P₂O ends, before relaxing and in one cell of its face, in Sr, P at 0.6 Å, Sr₂O at 2.8 Å", "Ge₂As₂Te₅ ends, before relaxing and in one cell of its face, in Te, As at 1.5 Å"], "other_endings": [], "bonding": "shortest distance across 3.39 Å (Te–Sr, the film's atom first); contacts within 1.17 times their covalent radii and 0.7 Å of both atoms' shortest: Te–Sr 10.1 per nm² at 3.39–3.74 Å", "structure": {"cell_A": [[4.796, 4.796, 0.0], [-9.592, 4.796, 0.0], [0.0, 0.0, 69.12]], "symbols": "Sr P Sr Sr O P Sr Sr P Sr Sr O P Sr Sr P Sr Sr O P Sr Sr P Sr Sr O P Sr Sr P Sr Sr O P Sr Sr P Sr Sr O P Sr Sr P Sr Sr O P Sr Sr P Sr Sr O P Sr Sr P Sr Sr O P Sr Te As Te Ge Te Ge Te As Te Te As Te Ge Te Ge Te As Te Te As Te Ge Te Ge Te As Te Te As Te Ge Te Ge Te As Te Te As Te Ge Te Ge Te As Te Te As Te Ge Te Ge Te As Te Te As Te Ge Te Ge Te As Te Te As Te Ge Te Ge Te As Te Te As Te Ge Te Ge Te As Te Te As Te Ge Te Ge Te As Te", "substrate_atoms": 63, "positions_from_the_learned_potential_A": [[-4.79, 4.81, 6.6], [-2.4, 7.19, 7.17], [-2.4, 4.8, 9.31], [-4.8, 7.19, 9.31], [-4.8, 4.79, 9.19], [-2.4, 7.19, 11.52], [-4.8, 4.8, 12.16], [-2.4, 7.19, 14.55], [-4.8, 4.8, 15.19], [-4.8, 7.19, 17.34], [-2.4, 4.8, 17.34], [-2.4, 7.19, 17.34], [-4.8, 4.8, 19.5], [-2.4, 7.19, 20.13], [-4.8, 4.8, 22.52], [-2.4, 7.19, 23.16], [-2.39, 4.8, 25.3], [-4.83, 7.19, 25.29], [-4.79, 4.79, 25.21], [-2.47, 7.15, 27.42], [-4.66, 5.05, 28.28], [0.0, 0.01, 6.6], [2.39, 2.39, 7.17], [-7.2, 4.8, 9.31], [-0.0, 2.4, 9.31], [-4.8, 9.59, 9.19], [2.4, 2.4, 11.52], [0.0, 0.0, 12.16], [2.4, 2.4, 14.55], [-4.8, 9.59, 15.19], [0.0, 2.4, 17.34], [-7.19, 4.8, 17.34], [2.4, 2.4, 17.34], [0.0, 0.0, 19.5], [2.4, 2.4, 20.13], [0.0, 0.0, 22.52], [-7.19, 7.19, 23.16], [-7.19, 4.75, 25.39], [0.03, 2.4, 25.3], [-4.79, 9.59, 25.25], [2.4, 2.41, 27.43], [-4.81, 9.56, 28.19], [0.0, 4.81, 6.6], [-2.4, 2.39, 7.17], [2.4, 4.8, 9.31], [-0.0, 7.19, 9.31], [-0.0, 4.79, 9.19], [-2.4, 2.4, 11.52], [0.0, 4.8, 12.16], [-2.4, 2.4, 14.55], [-0.0, 4.8, 15.19], [-4.8, 2.4, 17.34], [2.4, 4.8, 17.34], [-2.4, 2.4, 17.34], [0.0, 4.8, 19.5], [-2.4, 2.4, 20.13], [0.0, 4.8, 22.52], [-2.4, 2.4, 23.16], [2.39, 4.83, 25.37], [-4.79, 2.4, 25.47], [0.01, 4.8, 25.19], [-2.31, 2.43, 27.44], [-0.12, 4.53, 28.29], [1.92, 3.26, 62.52], [-7.02, 5.84, 60.9], [-5.39, 7.47, 59.03], [2.0, 3.35, 57.27], [-6.94, 5.91, 55.45], [-5.35, 7.51, 53.63], [2.02, 3.37, 51.88], [-6.94, 5.93, 49.96], [-5.31, 7.54, 48.37], [1.97, 3.32, 45.1], [-6.98, 5.89, 43.51], [-5.36, 7.5, 41.6], [2.0, 3.35, 39.85], [-6.94, 5.91, 38.03], [-5.35, 7.51, 36.21], [2.02, 3.4, 34.43], [-6.9, 5.92, 32.54], [-5.23, 7.51, 30.89], [-0.96, 6.14, 62.52], [-0.31, 3.93, 60.9], [1.33, 5.55, 59.03], [-0.88, 6.23, 57.27], [-0.23, 4.0, 55.45], [1.36, 5.59, 53.63], [-0.86, 6.25, 51.88], [-0.22, 4.01, 49.96], [1.4, 5.63, 48.37], [-0.91, 6.2, 45.1], [-0.26, 3.97, 43.51], [1.35, 5.58, 41.6], [-0.88, 6.23, 39.85], [-0.23, 4.0, 38.03], [1.36, 5.59, 36.21], [-0.82, 6.25, 34.42], [-0.1, 4.13, 32.65], [1.46, 5.69, 30.97], [-1.92, 2.3, 62.52], [3.53, 4.89, 60.9], [0.37, 1.72, 59.03], [-1.84, 2.39, 57.27], [3.61, 4.96, 55.45], [0.4, 1.76, 53.63], [-1.82, 2.41, 51.88], [3.61, 4.97, 49.96], [0.44, 1.79, 48.37], [-1.87, 2.36, 45.1], [3.58, 4.93, 43.51], [0.39, 1.74, 41.6], [-1.84, 2.39, 39.85], [3.61, 4.96, 38.03], [0.4, 1.76, 36.21], [-1.8, 2.4, 34.42], [3.71, 5.06, 32.61], [0.5, 1.84, 30.94], [-3.84, 9.02, 62.52], [-3.18, 6.8, 60.9], [-6.35, 3.64, 59.03], [-8.55, 4.31, 57.27], [-3.11, 6.87, 55.45], [-6.31, 3.67, 53.63], [-8.53, 4.33, 51.88], [-3.1, 6.89, 49.96], [-6.27, 3.71, 48.37], [-3.78, 9.08, 45.1], [-3.14, 6.85, 43.51], [-6.32, 3.66, 41.6], [-8.55, 4.31, 39.85], [-3.11, 6.87, 38.03], [-6.31, 3.67, 36.21], [-8.52, 4.37, 34.41], [-3.11, 6.88, 32.53], [-6.27, 3.75, 30.92], [-4.8, 5.18, 62.52], [-4.14, 2.97, 60.9], [-2.51, 4.59, 59.03], [-4.72, 5.27, 57.27], [-4.07, 3.04, 55.45], [-2.48, 4.63, 53.63], [-4.69, 5.29, 51.88], [-4.06, 3.05, 49.96], [-2.44, 4.67, 48.37], [-4.74, 5.24, 45.1], [-4.1, 3.01, 43.51], [-2.48, 4.62, 41.6], [-4.72, 5.27, 39.85], [-4.07, 3.04, 38.03], [-2.48, 4.63, 36.21], [-4.67, 5.32, 34.4], [-4.04, 3.11, 32.56], [-2.42, 4.73, 30.92]], "relaxed_positions_A": [[-4.79, 4.81, 6.6], [-2.4, 7.19, 7.17], [-2.4, 4.8, 9.31], [-4.8, 7.19, 9.31], [-4.8, 4.79, 9.19], [-2.4, 7.19, 11.52], [-4.8, 4.8, 12.16], [-2.4, 7.19, 14.55], [-4.8, 4.8, 15.19], [-4.8, 7.19, 17.34], [-2.4, 4.8, 17.34], [-2.4, 7.19, 17.34], [-4.8, 4.8, 19.5], [-2.4, 7.19, 20.13], [-4.8, 4.8, 22.52], [-2.4, 7.19, 23.16], [-2.39, 4.8, 25.29], [-4.81, 7.2, 25.28], [-4.79, 4.8, 25.38], [-2.44, 7.18, 27.43], [-4.69, 4.98, 28.1], [0.0, 0.01, 6.6], [2.39, 2.39, 7.17], [-7.2, 4.8, 9.31], [-0.0, 2.4, 9.31], [-4.8, 9.59, 9.19], [2.4, 2.4, 11.52], [0.0, 0.0, 12.16], [2.4, 2.4, 14.55], [-4.8, 9.59, 15.19], [0.0, 2.4, 17.34], [-7.19, 4.8, 17.34], [2.4, 2.4, 17.34], [0.0, 0.0, 19.5], [2.4, 2.4, 20.13], [0.0, 0.0, 22.52], [-7.19, 7.19, 23.16], [-7.18, 4.78, 25.36], [0.02, 2.4, 25.3], [-4.79, 9.59, 25.38], [2.4, 2.41, 27.44], [-4.82, 9.57, 28.06], [0.0, 4.81, 6.6], [-2.4, 2.39, 7.17], [2.4, 4.8, 9.31], [-0.0, 7.19, 9.31], [-0.0, 4.79, 9.19], [-2.4, 2.4, 11.52], [0.0, 4.8, 12.16], [-2.4, 2.4, 14.55], [0.0, 4.8, 15.19], [-4.8, 2.4, 17.34], [2.4, 4.8, 17.34], [-2.4, 2.4, 17.34], [0.0, 4.8, 19.5], [-2.4, 2.4, 20.13], [0.0, 4.8, 22.52], [-2.4, 2.4, 23.16], [2.39, 4.82, 25.35], [-4.79, 2.4, 25.43], [-0.0, 4.79, 25.38], [-2.35, 2.42, 27.45], [-0.09, 4.63, 28.1], [1.91, 3.24, 62.44], [-7.03, 5.83, 60.82], [-5.4, 7.45, 58.95], [1.99, 3.33, 57.19], [-6.95, 5.89, 55.37], [-5.36, 7.49, 53.55], [2.01, 3.35, 51.8], [-6.95, 5.91, 49.89], [-5.32, 7.52, 48.29], [1.96, 3.3, 45.03], [-6.99, 5.87, 43.43], [-5.37, 7.48, 41.52], [1.99, 3.33, 39.77], [-6.95, 5.89, 37.95], [-5.36, 7.49, 36.13], [2.02, 3.38, 34.37], [-6.92, 5.9, 32.42], [-5.27, 7.49, 30.81], [-0.97, 6.12, 62.44], [-0.32, 3.91, 60.82], [1.32, 5.53, 58.95], [-0.89, 6.21, 57.19], [-0.24, 3.98, 55.37], [1.35, 5.57, 53.55], [-0.87, 6.23, 51.8], [-0.23, 3.99, 49.89], [1.39, 5.61, 48.29], [-0.92, 6.18, 45.03], [-0.27, 3.95, 43.43], [1.34, 5.56, 41.52], [-0.89, 6.21, 39.77], [-0.24, 3.98, 37.95], [1.35, 5.57, 36.13], [-0.83, 6.24, 34.37], [-0.1, 4.13, 32.6], [1.47, 5.7, 30.92], [-1.93, 2.28, 62.44], [3.52, 4.87, 60.82], [0.36, 1.7, 58.95], [-1.85, 2.37, 57.19], [3.6, 4.94, 55.37], [0.39, 1.74, 53.55], [-1.83, 2.39, 51.8], [3.6, 4.95, 49.89], [0.43, 1.77, 48.29], [-1.88, 2.34, 45.03], [3.57, 4.91, 43.43], [0.38, 1.73, 41.52], [-1.85, 2.37, 39.77], [3.6, 4.94, 37.95], [0.39, 1.74, 36.13], [-1.81, 2.39, 34.37], [3.72, 5.07, 32.55], [0.51, 1.83, 30.88], [-3.85, 9.0, 62.44], [-3.19, 6.78, 60.82], [-6.36, 3.62, 58.95], [-8.56, 4.29, 57.19], [-3.12, 6.85, 55.37], [-6.32, 3.65, 53.55], [-8.54, 4.31, 51.8], [-3.11, 6.87, 49.89], [-6.28, 3.69, 48.29], [-3.79, 9.06, 45.03], [-3.15, 6.83, 43.43], [-6.33, 3.64, 41.52], [-8.56, 4.29, 39.77], [-3.12, 6.85, 37.95], [-6.32, 3.65, 36.13], [-8.52, 4.34, 34.36], [-3.14, 6.85, 32.42], [-6.3, 3.69, 30.83], [-4.81, 5.16, 62.44], [-4.15, 2.95, 60.82], [-2.52, 4.58, 58.95], [-4.73, 5.25, 57.19], [-4.08, 3.02, 55.37], [-2.49, 4.61, 53.55], [-4.7, 5.27, 51.8], [-4.07, 3.03, 49.89], [-2.45, 4.65, 48.29], [-4.75, 5.22, 45.03], [-4.11, 2.99, 43.43], [-2.49, 4.6, 41.52], [-4.73, 5.25, 39.77], [-4.08, 3.02, 37.95], [-2.49, 4.61, 36.13], [-4.68, 5.29, 34.37], [-4.06, 3.11, 32.46], [-2.44, 4.71, 30.84]], "largest_force_eV_per_A": 0.024}, "notes_on_the_results": {"warnings": ["The joined cell has next to no gap in r²SCAN, so the offsets depend on how the states there are filled."]}, "run_times": ["structure search with the learned potential PET-MAD and D3 (153 atoms): 167 s on 16 vCPUs (AMD EPYC).", "r²SCAN+rVV10 potentials and edges of a bulk crystal in our DFT code, 2 runs (7 to 9 atoms): 6 to 10 s each on 16 vCPUs (AMD EPYC, Intel Xeon).", "HSE06 band edges of a bulk crystal in our DFT code, 2 runs (7 to 9 atoms): 9 to 16 s each on 16 vCPUs (AMD EPYC, Intel Xeon).", "r²SCAN+rVV10 relaxation of a slab in our DFT code, 3 runs (63 to 153 atoms): 85 to 1,955 s each on 16 vCPUs (Intel Xeon).", "r²SCAN+rVV10 single point of a slab in our DFT code, 3 runs (63 to 153 atoms): 52 to 353 s each on 16 vCPUs (AMD EPYC, Intel Xeon)."]}